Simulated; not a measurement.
{"property": "cleavage with guests", "host": "GaN", "host_structure": "wurtzite", "plane": "(1 0 -1 0)", "guest": "As on N sites", "coverage": "1.51 per nm², which is 1 in 4 of the plane's own cells", "series": ["The cleavage of wurtzite GaN on (1 0 -1 0), with guests on N sites, 1 in 4 cells", "The cleavage of wurtzite GaN on (1 0 -1 0), with As on N sites"], "definition": "The guests lie in an ordered sheet at the cut. The work of separation is the energy to part the crystal at a cut, per unit area, and so is the sum of the two new faces' energies. The rigid one moves the two sides apart with no atom relaxed, and the traction is its slope with the opening. The relaxed work's change for each guest is the guest's energy on the new face less that in the crystal, which is the segregation energy in Rice and Wang's theory of embrittlement. A negative one weakens the crystal. The number of guests is fixed, as in a fast fracture, and every cell is neutral. The relaxed work takes them from their lowest form in the crystal to their lowest on a face, and the rigid one parts the crystal as it has relaxed around them. The rigid values are those of one cut. The cut one layer further along, or one that leaves the guests on the other half, can be weaker. Other defects of the same atoms in the crystal, such as an interstitial guest beside a vacancy, weren't searched, and may be lower. The z axis is the plane's normal, so a slab's upper face is (1 0 -1 0).", "method": "r²SCAN in VASP 6.6.1 (a patched build), on 64 sites that are 11.0 Å thick, in a cell of 8.22 × 8.22 Å at 78°, with about 12.5 Å of vacuum once they're apart. The learned potential PET-MAD ranked the plane's cuts, of which r²SCAN's lowest was taken, and searched the clean faces for a reconstruction in this cell. It then relaxed the guest from the faces' outermost N sites, and from each sort of N site in the crystal, in 54 relaxations. r²SCAN relaxed the lowest forms, and every value and structure here is DFT's. In the crystal the plane's lattice and the cell's lean were held, and its height relaxed on the coarser mesh, so the traction at no opening isn't quite zero. The guest was given no moment of its own in its relaxations. Proposed forms in which a layer peels off were left out, since in a metastable crystal they begin another phase. So were clean faces on which the search's heat or hard shakes had put an atom on another element's site, or sunk one metal below another, which takes diffusion. The slab's middle, with 16 of its atoms, was held as in the crystal. The rest was relaxed on 8 k-points, and the energy is on 15 k-points, with Gaussian smearing of 0.1 eV and, where its faces differ, a dipole correction. A relaxation had that only if the slab has a gap and its two vacuum levels differ by over 1 eV. The closed cell has the same points in the plane, and its cut was opened by lengthening its third vector, with fewer points along that as it opens. All values are from plane waves to 600 eV and the PAW datasets Ga_h, N_GW_new and As_d. Stresses were corrected for the basis's Pulay stress. Moments, parallel on each face, were tried on the atoms that lose bonds, in the rigid cut and in any low slab with a gap under 0.6 eV. A magnetic state is given if it's over 4 meV lower, so where moments are just setting in, a traction can be too high by a few per cent of the peak. PBEsol and r²SCAN+rVV10 repeated the key energies, and the traction at r²SCAN's peak, as single points on its structures, strained to their own lattices, but for r²SCAN+rVV10, which is on r²SCAN's. HSE06 repeated the relaxed work on the unstrained structures and 4 k-points, with r²SCAN's change to the finer mesh added. The other functionals had the starting moments of r²SCAN's magnetic states, and tried no others. Bader's charges are from critic2. Neighbours are listed out to 2.38 Å, or to 1.22 times the nearest one's distance if that is more, and gaps are those on the k-mesh. There is no spin–orbit coupling, zero-point motion or temperature.", "known_errors": "Values of this sort haven't been checked against measurements. In a few tests, a finer k-mesh, a thicker slab or single points in a second code, our DFT code, moved a guest's change in the relaxed work by about 0.01 eV, or under 1% of its cell's work. A harder search of 9 random cases moved none by over 0.01 eV. Those forms are included, but a face, or a guest on a site, may have a lower one too. The changes in the rigid work and the traction depend far more on the guest's form, and on how it lies to the cut: with N in AlN, two equally low forms give the first as 0.0 and −1.0 eV. ", "change_in_the_relaxed_work_eV_per_guest": {"r2SCAN": -3.04, "PBEsol": -2.82, "r2SCAN+rVV10": -3.01, "HSE06": -3.04}, "agreement_on_that_change": "The methods agree on the sign. They span 0.22 eV, or 7% of their mean size.", "change_in_the_relaxed_work_percent": {"r2SCAN": -19.8, "PBEsol": -19.2, "r2SCAN+rVV10": -17.6, "HSE06": -20.5}, "change_in_the_rigid_work_eV_per_guest": {"r2SCAN": -1.57, "PBEsol": -1.49, "r2SCAN+rVV10": -1.58}, "change_in_the_peak_traction_percent": {"r2SCAN": -6.1, "PBEsol": -5.6, "r2SCAN+rVV10": -5.8}, "agreement_on_the_traction's_change": "The methods agree on the sign. They span 0.5 percentage points, or 9% of their mean size.", "relaxed_work_of_separation_J_per_m2": {"with_guests": {"r2SCAN": 2.98, "PBEsol": 2.87, "r2SCAN+rVV10": 3.4, "HSE06": 2.85}, "clean": {"r2SCAN": 3.71, "PBEsol": 3.55, "r2SCAN+rVV10": 4.13, "HSE06": 3.58}}, "peak_traction_GPa": {"with_guests": {"r2SCAN": 35.1, "PBEsol": 34.0, "r2SCAN+rVV10": 36.3}, "clean": {"r2SCAN": 37.4, "PBEsol": 36.0, "r2SCAN+rVV10": 38.6}}, "cut": {"bonds_broken_in_the_cell": "8 Ga–N of 1.95 Å", "outermost_atoms": "4 Ga + 4 N on both faces", "gap_between_its_atomic_planes_ang": 1.84}, "perfect_crystal_r2SCAN": {"space_group": "P6_3mc (186)", "conventional_cell_to_which_the_indices_refer": {"a_ang": 3.187, "c_ang": 5.192, "gamma": 120.0}, "gap_eV": 2.31, "atoms": [{"element": "Ga", "neighbours_ang": "4 N at 1.950", "bader_charge_e": 1.63}, {"element": "N", "neighbours_ang": "4 Ga at 1.950", "bader_charge_e": -1.63}]}, "guest_in_the_crystal_r2SCAN": {"distance_from_the_cut's_middle_ang": 0.92, "neighbours_ang": "4 Ga at 2.260", "bader_charge_e": -0.98, "expansion_along_the_normal_ang": 0.14, "gap_eV": 1.9, "starts_on_the_coarser_mesh": [{"start": "one of the search's", "ended": "as the one given"}, {"start": "a shake of the best", "energy_eV": 0.0}], "structure": {"cell_ang": [[6.375, -5.192, 0.0], [6.375, 5.192, 0.0], [0.0, 0.0, 11.185]], "atoms_ang": ["Ga 0.000 -0.111 1.217", "N 0.000 -2.041 0.990", "Ga 1.625 -2.623 1.892", "N 1.616 -4.561 1.882", "Ga 1.616 -0.005 3.789", "N 1.599 -1.963 3.736", "Ga 3.192 -2.603 4.659", "N 3.156 -4.554 4.662", "Ga 3.225 -0.011 6.480", "N 3.195 -1.962 6.503", "Ga 4.777 -2.593 7.460", "N 4.727 -4.557 7.393", "Ga 4.804 0.078 9.293", "N 4.746 -1.864 9.280", "Ga 6.375 -2.276 10.252", "Ga 3.177 -0.012 0.936", "N 3.195 -1.973 0.926", "Ga 4.795 -2.595 1.871", "N 4.746 -4.561 1.960", "Ga 4.787 -0.012 3.719", "N 4.785 -1.968 3.728", "Ga 6.375 -2.606 4.667", "N 6.375 -4.564 4.688", "Ga 6.375 -0.011 6.498", "N 6.375 -1.973 6.520", "Ga 7.973 -2.593 7.460", "N 8.022 -4.557 7.393", "Ga 7.946 0.078 9.293", "N 8.003 -1.864 9.280", "Ga 9.526 -2.611 10.255", "N 9.621 -4.554 10.268", "Ga 6.375 0.075 0.959", "N 6.375 -1.867 0.975", "Ga 7.954 -2.595 1.871", "N 8.004 -4.561 1.960", "Ga 7.962 -0.012 3.719", "N 7.965 -1.968 3.728", "Ga 9.557 -2.603 4.659", "N 9.593 -4.554 4.662", "Ga 9.524 -0.011 6.480", "N 9.555 -1.962 6.503", "Ga 11.151 -2.609 7.421", "N 11.171 -4.553 7.428", "Ga 10.928 -0.106 9.178", "N 11.111 -2.034 9.280", "Ga 12.750 -2.540 10.256", "N 12.750 -4.517 10.267", "Ga 9.572 -0.012 0.936", "N 9.554 -1.973 0.926", "Ga 11.125 -2.623 1.892", "N 11.134 -4.561 1.882", "Ga 11.133 -0.005 3.789", "N 11.151 -1.963 3.736", "Ga 12.750 -2.601 4.658", "N 12.750 -4.561 4.653", "Ga 12.750 0.000 6.540", "N 12.750 -1.957 6.512", "Ga 14.348 -2.609 7.421", "N 14.328 -4.553 7.428", "Ga 14.571 -0.106 9.178", "N 14.388 -2.034 9.280", "Ga 15.973 -2.611 10.255", "N 15.879 -4.554 10.268", "As 6.375 -4.540 10.273"]}}, "guest_on_a_face_r2SCAN": {"face": "upper", "height_over_the_host's_outermost_atom_ang": 0.96, "neighbours_ang": "1 Ga at 2.313, 2 Ga at 2.431", "bader_charge_e": -0.7, "slab_gap_eV": 1.24, "ionisation_energy_of_the_highest_filled_level_which_may_be_a_surface_state_eV": {"upper_face": 5.32, "lower_face": 5.08}, "starts_on_the_coarser_mesh": [{"start": "one of the search's", "ended": "as the one given"}, {"start": "a shake of the best", "energy_eV": 0.0}], "structure": {"cell_ang": [[6.375, -5.192, 0.0], [6.375, 5.192, 0.0], [0.0, 0.0, 21.7]], "atoms_ang": ["Ga 0.000 -0.176 6.522", "N 0.000 -1.971 6.282", "Ga 1.594 -2.591 7.079", "N 1.594 -4.543 7.155", "Ga 1.595 -0.028 9.054", "N 1.594 -1.973 9.021", "Ga 3.187 -2.597 9.930", "N 3.187 -4.552 9.930", "Ga 3.187 -0.001 11.771", "N 3.187 -1.956 11.771", "Ga 4.790 -2.613 12.660", "N 4.793 -4.563 12.712", "Ga 4.805 0.030 14.583", "N 4.791 -1.925 14.535", "Ga 6.375 -2.627 15.349", "Ga 3.188 -0.175 6.524", "N 3.187 -1.971 6.282", "Ga 4.781 -2.591 7.078", "N 4.782 -4.543 7.153", "Ga 4.783 -0.029 9.058", "N 4.781 -1.974 9.021", "Ga 6.375 -2.597 9.930", "N 6.375 -4.552 9.930", "Ga 6.375 -0.001 11.771", "N 6.375 -1.956 11.771", "Ga 7.959 -2.613 12.660", "N 7.957 -4.563 12.712", "Ga 7.945 0.030 14.583", "N 7.958 -1.925 14.535", "Ga 9.554 -2.749 15.171", "N 9.621 -4.541 15.400", "Ga 6.375 -0.174 6.525", "N 6.375 -1.970 6.282", "Ga 7.968 -2.591 7.078", "N 7.968 -4.543 7.153", "Ga 7.966 -0.029 9.058", "N 7.968 -1.974 9.021", "Ga 9.562 -2.597 9.930", "N 9.562 -4.552 9.930", "Ga 9.562 -0.001 11.771", "N 9.562 -1.956 11.771", "Ga 11.155 -2.617 12.638", "N 11.158 -4.560 12.656", "Ga 11.101 0.010 14.646", "N 11.148 -1.940 14.522", "Ga 12.750 -2.741 15.181", "N 12.750 -4.543 15.406", "Ga 9.562 -0.175 6.524", "N 9.562 -1.971 6.282", "Ga 11.156 -2.591 7.079", "N 11.155 -4.543 7.155", "Ga 11.155 -0.028 9.054", "N 11.156 -1.973 9.021", "Ga 12.750 -2.597 9.930", "N 12.750 -4.552 9.930", "Ga 12.750 -0.001 11.771", "N 12.750 -1.956 11.771", "Ga 14.344 -2.617 12.638", "N 14.341 -4.560 12.656", "Ga 14.398 0.010 14.646", "N 14.351 -1.940 14.522", "Ga 15.945 -2.749 15.171", "N 15.878 -4.541 15.400", "As 6.375 -4.704 16.368"]}}, "clean_slab_r2SCAN": {"slab_gap_eV": 1.92, "ionisation_energy_of_the_highest_filled_level_which_may_be_a_surface_state_eV": 5.81, "largest_move_from_the_crystal's_sites_ang": 0.32}, "rigid_opening_with_guests_r2SCAN": {"columns": ["opening_ang", "energy_J_per_m2", "traction_GPa", "gap_eV"], "rows": ["0 | 0.0 | 0.2 | 1.9", "0.25 | 0.469 | 30.7 | 1.58", "0.45 | 1.138 | 35.1 | 1.3", "0.65 | 1.825 | 32.9 | 1.05", "0.9 | 2.571 | 26.0 | 0.77", "1.4 | 3.54 | 13.3 | 0.38", "2.2 | 4.14 | 3.88 | 0.15", "apart | 4.397 | – | 0.16"]}, "rigid_opening_clean_r2SCAN": {"columns": ["opening_ang", "energy_J_per_m2", "traction_GPa", "gap_eV"], "rows": ["0 | 0.0 | 0.19 | 2.31", "0.25 | 0.491 | 32.5 | 2.12", "0.45 | 1.204 | 37.4 | 1.92", "0.65 | 1.931 | 35.0 | 1.71", "0.9 | 2.73 | 28.5 | 1.45", "1.4 | 3.792 | 15.0 | 1.02", "2.2 | 4.479 | 4.8 | 0.72", "apart | 4.778 | – | 0.74"]}, "run_times": ["r²SCAN relaxation of the crystal, in VASP (4 atoms): 266 s on 16 vCPUs (AMD EPYC).", "a search of cuts and their faces on the learned potential PET-MAD (16 atoms): 116 s on 16 vCPUs (AMD EPYC).", "r²SCAN relaxation of a slab, in VASP (16 atoms): 957 s on 16 vCPUs (AMD EPYC).", "r²SCAN relaxation of a slab, from a shake, in VASP (16 atoms): 682 s on 16 vCPUs (AMD EPYC).", "a search of faces in a wider cell on the learned potential PET-MAD (64 atoms): 796 s on 16 vCPUs (AMD EPYC).", "r²SCAN relaxation of a slab, in VASP, 2 runs (64 atoms): 1,325 to 3,397 s each on 32 vCPUs (AMD EPYC, Intel Xeon).", "r²SCAN relaxation of a slab, from a shake, in VASP, 2 runs (64 atoms): 4,725 to 5,684 s each on 32 vCPUs (AMD EPYC).", "a search of a guest's sites on the learned potential PET-MAD (64 atoms): 238 s on 16 vCPUs (Intel Xeon).", "r²SCAN single point of the closed cell, in VASP, 5 runs (64 atoms): 371 to 3,446 s each on 32 vCPUs (AMD EPYC, Intel Xeon).", "r²SCAN single point of a slab, in VASP, 6 runs (64 atoms): 1,123 to 13,173 s each on 32 vCPUs (AMD EPYC, Intel Xeon).", "r²SCAN single point of a partly opened cut, in VASP, 12 runs (64 atoms): 931 to 3,247 s each on 32 vCPUs (AMD EPYC, Intel Xeon).", "PBEsol relaxation of the crystal, in VASP (4 atoms): 34 s on 16 vCPUs (AMD EPYC).", "PBEsol single point of the closed cell, in VASP, 2 runs (64 atoms): 658 to 711 s each on 32 vCPUs (AMD EPYC).", "PBEsol single point of a slab, in VASP, 4 runs (64 atoms): 891 to 1,414 s each on 32 vCPUs (AMD EPYC, Intel Xeon).", "PBEsol single point of a partly opened cut, in VASP, 2 runs (64 atoms): 614 to 761 s each on 32 vCPUs (AMD EPYC).", "r²SCAN+rVV10 single point of the closed cell, in VASP, 2 runs (64 atoms): 1,183 to 3,148 s each on 32 vCPUs (AMD EPYC, Intel Xeon).", "r²SCAN+rVV10 single point of a slab, in VASP, 4 runs (64 atoms): 1,398 to 4,138 s each on 32 vCPUs (AMD EPYC, Intel Xeon).", "r²SCAN+rVV10 single point of a partly opened cut, in VASP, 2 runs (64 atoms): 1,674 to 5,067 s each on 32 vCPUs (AMD EPYC, Intel Xeon).", "HSE06 single point of the closed cell, in VASP, 2 runs (64 atoms): 3,722 to 4,504 s each on 32 vCPUs (AMD EPYC).", "HSE06 single point of a slab, in VASP, 2 runs (64 atoms): 7,775 to 10,898 s each on 32 vCPUs (AMD EPYC).", "r²SCAN relaxation of the crystal with its guest, in VASP, 2 runs (64 atoms): 1,663 to 4,187 s each on 32 vCPUs (AMD EPYC, Intel Xeon).", "r²SCAN relaxation of the crystal with its guest, from a shake, in VASP (64 atoms): 6,071 s on 32 vCPUs (AMD EPYC)."]}